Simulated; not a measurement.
{"formula": "Ba6Cu2Al", "space_group": "Immm", "property": "magnetic ground state among collinear orders", "method": {"name": "r²SCAN", "program": "dft", "known_error": "On metals with no moment on V to Ni or in an f shell in our tests, it told rightly whether a magnet has a net moment or is an antiferromagnet in 4 of 7, gave moments to 7 of 18 that have no magnetic order, and made weak magnets' moments several times too large. Its competing phases and elements may have used any of our builds. Put on one zero, their energies agreed within 0.13 meV per atom in nine of ten, but about one magnetic run in fifty ended in another state."}, "notes": ["The moments are spins alone, and a site's is that within a sphere whose radius is about 0.4 of its atom's shortest bond.", "A label such as Ba2 counts that element's sites, in the structure's order.", "r²SCAN can give a metal moments that are too large, or that the real one lacks, and can choose the wrong order."], "caution": "Some of these results are doubtful; see the notes after them.", "values": {"magnetic_order": "ferromagnetic", "kind_of_order_is_decided_in_this_method": true, "net_moment_μB_per_formula_unit": 0.09, "magnetisation_T": 0.003, "site_moments_μB": {"Ba2": -0.04, "Cu1": -0.07, "Al1": 0.11, "Al2": 0.17}, "spin_polarisation_at_fermi_level_percent": -15, "list_of_orders": [{"order": "parallel spins", "energy_meV_per_magnetic_atom": 0}, {"order": "no moments", "energy_meV_per_magnetic_atom": 40}]}, "structure": {"cell": {"a": 10.826, "b": 11.709, "c": 11.763}, "sites": [["Ba", "8l", 0, 0.3216, 0.2438], ["Ba", "8m", 0.1839, 0, 0.1621], ["Ba", "8n", 0.2778, 0.3291, 0], ["Cu", "4g", 0, 0.1805, 0], ["Cu", "4i", 0, 0, 0.3969], ["Al", "2b", 0, 0.5, 0.5], ["Al", "2d", 0.5, 0, 0.5]], "relaxed_in": "r²SCAN", "starting_structure": "a guess, made by putting other elements into a known structure and scaling its cell"}, "ground_state": {"method": "r²SCAN", "program": "dft", "energy_above_hull_meV_per_atom": 83}, "notes_on_the_results": {"notes": ["By their coarse meshes of k-points, the list's energies can be several meV off.", "The polarisation is averaged over about 0.1 eV, and is negative since it favours the minority spin.", "This is the lowest state found from four collinear starts. The list's distances and energies, per Al, are from rougher runs with fewer k-points, on the structure relaxed from parallel spins. With the two compared states relaxed and with the full k-points, the best other state lies 24 meV per Al higher."]}}